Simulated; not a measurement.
{"series": "Pairs of P on a site of Si with a defect on a site of C in 4H-SiC, at the charge +1", "what_changes": "the partner", "about": "These values are gathered from the members' own records, and the series may have further members that aren't given here. A pair of members is compared in the methods that have both. The methods disagree on it if two put it in opposite orders, each by more than any stated margin, and it's otherwise too close to tell if one is within that margin. Signs are counted likewise. A percentage is null where the mean size is within the margin. Agreement between methods doesn't show that they're right.", "quantities": [{"quantity": "the relaxation volume with the Fermi level tied to the conduction band's edge, in Å³", "methods_and_checks": ["Plane-wave PAW DFT, from supercells' stresses, with each method on its own lattice. Against measurements, and as a share of their mean size, HSE06 missed the volumes of 12 dopants in Si, Ge, GaAs and diamond by 20% on average, the pressure shifts of 16 levels in Si, Ge, GaAs and InP by 19%, and the traceless dipoles of 6 defects in Si and diamond by 26%, with every clear sign right. Most of those levels' shifts are largely the band's own. No other host was checked, and so no oxide or nitride."], "members": [{"member": "B on a site of C", "HSE06": 2.6, "DD-r²SCAN": 2.7, "r²SCAN": 2.8}, {"member": "Cl on a site of C", "HSE06": 11.7, "DD-r²SCAN": 11.8, "r²SCAN": 12.0}, {"member": "F on a site of C", "HSE06": 5.9, "DD-r²SCAN": 6.1, "r²SCAN": 6.3}, {"member": "O on a site of C", "HSE06": 0.9, "DD-r²SCAN": 1.1, "r²SCAN": 1.2}, {"member": "S on a site of C", "HSE06": 10.0, "DD-r²SCAN": 10.2, "r²SCAN": 10.3}, {"member": "a vacancy of C", "HSE06": -1.9, "DD-r²SCAN": -1.5, "r²SCAN": -1.3}], "agreement": {"margin": 0.7, "all methods": {"on_each_member's_sign": {"agree": 6, "disagree": 0}, "on_each_pair's_order": {"agree": 15, "disagree": 0}}, "DD-r²SCAN against HSE06": {"on_each_member's_sign": {"agree": 6, "disagree": 0}, "on_each_pair's_order": {"agree": 15, "disagree": 0}, "mean_difference": 0.2, "mean_absolute_difference_as_percent_of_the_mean_size": 3.6, "mean_absolute_difference_in_changes_between_members_as_percent_of_their_mean_size": 1.8}, "r²SCAN against HSE06": {"on_each_member's_sign": {"agree": 6, "disagree": 0}, "on_each_pair's_order": {"agree": 15, "disagree": 0}, "mean_difference": 0.35, "mean_absolute_difference_as_percent_of_the_mean_size": 6.4, "mean_absolute_difference_in_changes_between_members_as_percent_of_their_mean_size": 2.3}}}]}